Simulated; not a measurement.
{"title": "The binding of O–O pairs in NiSi", "host": {"structure": "MnP type", "space_group": "Pnma (62)", "sites_in_the_supercell": 96, "its_shortest_side_Å": 11.1}, "method": "Plane-wave PAW DFT in VASP 6.6.1, at 0 K and with no zero-point energy, in one periodic supercell of the ideal crystal. The learned potential PET-MAD proposed starts, and r²SCAN relaxed them. PBEsol and RPBE are single points on those structures, scaled to each one's own volume, and might themselves prefer others. All three share r²SCAN's corrections for a denser k-mesh and for elastic images. Relaxations were at a fixed lattice, at 420 eV on a 3×3×3 Γ-centred mesh. The pairs' began shaken, and any symmetry that they nearly ended with was then made exact. The guests' values are from final single points at 500 eV, on a 4×4×4 shifted mesh, with Gaussian smearing of 0.2 eV extrapolated to none. The denser mesh is 6×6×6 shifted, with r²SCAN's density held, so VASP warns of its stress and forces, which aren't used. The ratios of the host's axes are r²SCAN's in our DFT code, another code. The potential relaxed 25 placings of the pair, and r²SCAN 5 of those: the nearest few, and the potential's lowest. So a lower form, or a bound one further apart, can have been missed. Sites are compared without the correction for images, in the limit where the host is rich in Si, and another composition can favour another site. No run with a guest had spin.", "definitions": "A binding energy is the total energy of the two lone guests' cells, less that of the pair's cell and the perfect one, so it's positive where they attract. It's corrected for each cell's elastic energy with its periodic images, by point dipoles in an anisotropic continuum, from r²SCAN's stresses and stiffness in all three methods. Each guest is on the site that r²SCAN found lowest for it alone, of those listed as tried, and may shift in a pair. Only the lowest place of each sort is given, and another, such as a second kind of void, can lie within 0.03 eV. The host lacks only the atoms that the guests replace. No further vacancy, antisite or third guest takes part, and nothing precipitates, though any of those may lie far lower. Spins are collinear, with no spin–orbit coupling. A relaxation volume is that by which the free crystal would swell, and a moment is that in the atom's own sphere. A guest's neighbours are the host's atoms up to 0.35 Å beyond its nearest. A lone guest's offset of under 0.1 Å from its site may only be left from a shaken start.", "lab_check": "Pairs in compounds haven't been checked against measurements.", "known_errors": "The cell's size is probably the largest error. Going from 108 to 256 atoms moved r²SCAN's binding energy of the closest pair by 0.004 eV (2%) for Al–Al in Cu and 0.005 (10%) for Cu–Cu in Al, but by 0.08 (48%) for Ti–O in Al, whose greatest fell by 0.06 (60%). So one of under about 0.1 eV may be the cell's, even where the methods agree. Relaxing at the coarser settings can leave 0.02 eV, which is 20% of a weak binding of 0.1 eV. In five cases, denser meshes moved r²SCAN's by up to 0.024 eV (at most 14% of a case's largest), and the other two methods', with the shared correction, by up to 0.04 (at most 42%). In two, a higher cutoff with harder datasets moved them by up to 0.008 eV (5%). Those tests moved a lone guest's relaxation volume by up to 1.3 Å³ (20%). A harder search with the same potential, from another seed, found no lower pair in 6 of 6 cases. All these tests were in Al or Cu, but for one of the self-consistent mesh in Mo. Halving the smearing moves a binding energy by 0.005 eV on average (5% of a weak one), and by up to 0.025. No second code has repeated these values.", "host's_volume_per_atom_Å³": {"r²SCAN": 11.9, "PBEsol": 11.84, "RPBE": 12.47}, "lone_guests_in_r²SCAN": {"O": {"site": "off-centre in a vacancy of Ni", "other_sites_tried_eV_above_it": {"off-centre in a vacancy of Si": 1.65, "between the sites": 0.95}, "neighbours_Å": "1 Si at 1.74, 2 Si at 1.80", "off_its_site_Å": 1.14, "Bader_charge": -1.73, "relaxation_volume_Å³": 2.4, "principal_elastic_dipoles_eV": [-4.1, 2.2, 7.2]}}, "pairs": [{"distance_Å": 2.24, "binding_energy_eV": {"r²SCAN": 0.51, "PBEsol": 0.474, "RPBE": 0.457}, "of_which_the_corrections_eV": {"for_images": 0.04, "to_the_densest_mesh": -0.003}, "r²SCAN": {"their_sites'_distance_Å": 3.85, "shared_neighbours": 2, "change_in_relaxation_volume_Å³": -2.0, "host's_largest_move_Å": 0.37, "first O": {"neighbours_Å": "1 Si at 1.75, 1 Si at 1.77, 1 Si at 1.83", "off_its_site_Å": 1.13, "Bader_charge": -1.7}, "second O": {"neighbours_Å": "1 Si at 1.75, 1 Si at 1.77, 1 Si at 1.83", "off_its_site_Å": 1.13, "Bader_charge": -1.7}}}, {"distance_Å": 2.31, "binding_energy_eV": {"r²SCAN": 1.547, "PBEsol": 1.412, "RPBE": 1.348}, "of_which_the_corrections_eV": {"for_images": -0.026, "to_the_densest_mesh": -0.009}, "r²SCAN": {"their_sites'_distance_Å": 2.65, "shared_neighbours": 1, "change_in_relaxation_volume_Å³": -1.9, "host's_largest_move_Å": 0.4, "first O": {"neighbours_Å": "1 Si at 1.77, 2 Si at 1.78", "off_its_site_Å": 1.18, "Bader_charge": -1.73}, "second O": {"neighbours_Å": "1 Si at 1.75, 1 Si at 1.80, 1 Si at 1.81", "off_its_site_Å": 1.15, "Bader_charge": -1.72}}}, {"distance_Å": 2.5, "binding_energy_eV": {"r²SCAN": 1.659, "PBEsol": 1.529, "RPBE": 1.472}, "of_which_the_corrections_eV": {"for_images": 0.006, "to_the_densest_mesh": -0.01}, "r²SCAN": {"their_sites'_distance_Å": 2.65, "shared_neighbours": 0, "change_in_relaxation_volume_Å³": -1.9, "host's_largest_move_Å": 0.49, "first O": {"neighbours_Å": "2 Si at 1.78, 1 Si at 1.87", "off_its_site_Å": 1.14, "Bader_charge": -1.72}, "second O": {"neighbours_Å": "1 Si at 1.74, 2 Si at 1.83", "off_its_site_Å": 1.2, "Bader_charge": -1.71}}}, {"distance_Å": 2.8, "binding_energy_eV": {"r²SCAN": -0.451, "PBEsol": -0.414, "RPBE": -0.374}, "of_which_the_corrections_eV": {"for_images": 0.08, "to_the_densest_mesh": -0.005}, "r²SCAN": {"their_sites'_distance_Å": 3.34, "shared_neighbours": 1, "change_in_relaxation_volume_Å³": 0.8, "host's_largest_move_Å": 0.27, "first O": {"neighbours_Å": "1 Si at 1.73, 1 Si at 1.76, 1 Si at 1.93", "off_its_site_Å": 1.16, "Bader_charge": -1.71}, "second O": {"neighbours_Å": "1 Si at 1.73, 1 Si at 1.76, 1 Si at 1.93", "off_its_site_Å": 1.16, "Bader_charge": -1.71}}}, {"distance_Å": 4.72, "binding_energy_eV": {"r²SCAN": -0.073, "PBEsol": -0.075, "RPBE": -0.053}, "of_which_the_corrections_eV": {"for_images": 0.031, "to_the_densest_mesh": -0.006}, "r²SCAN": {"their_sites'_distance_Å": 2.69, "shared_neighbours": 0, "change_in_relaxation_volume_Å³": 0.0, "host's_largest_move_Å": 0.32, "first O": {"neighbours_Å": "1 Si at 1.74, 1 Si at 1.79, 1 Si at 1.80", "off_its_site_Å": 1.14, "Bader_charge": -1.73}, "second O": {"neighbours_Å": "1 Si at 1.74, 1 Si at 1.79, 1 Si at 1.80", "off_its_site_Å": 1.14, "Bader_charge": -1.73}}}], "greatest_binding_energy_of_these_eV": {"r²SCAN": 1.659, "PBEsol": 1.529, "RPBE": 1.472}, "the_methods'_agreement": {"r²SCAN's_lowest_form_within_0.15_Å_of_the_closest": "attracts in r²SCAN, PBEsol and RPBE", "each_method's_lowest_form": "attracts in r²SCAN, PBEsol and RPBE", "methods_that_prefer_another_form_than_r²SCAN's_by_over_0.02_eV": "none"}, "pairing_constant": {"about": "The number of pairs over the product of the lone guests' numbers, all three counted per host atom, in a dilute solution at equilibrium. It's summed over the listed forms that bind, each by its number of orientations, and has no vibrational or magnetic entropy, so it's good only to an order of magnitude at best. It's less sure where a lone guest rattles on its site, as F does in Cu, whose 24 orientations could as well count as one. The guests may not move fast enough to reach it.", "log10_at_100_°C": {"r²SCAN": 22.7, "PBEsol": 21.0, "RPBE": 20.2}, "log10_at_400_°C": {"r²SCAN": 12.8, "PBEsol": 11.9, "RPBE": 11.4}}, "atoms_near_r²SCAN's_lowest_pair_Å": "O 0.00 0.00 0.00; O -1.95 0.00 -1.55; Si -1.00 0.00 -3.00; Si -0.53 1.66 0.34; Si -0.53 -1.66 0.34; Si -3.02 1.49 -1.60; Si -3.02 -1.49 -1.60; Si 1.40 0.00 1.24; Ni -4.73 0.00 -1.01; Ni -2.16 1.75 -3.91; Ni -2.16 -1.75 -3.91; Ni 0.38 1.70 2.46; Ni 0.38 -1.70 2.46; Ni 3.05 0.00 -0.36; Si 2.06 1.65 -1.63; Si 2.06 -1.65 -1.63; Si -3.66 0.00 1.08; Si -1.22 0.00 3.00; Ni -2.20 1.71 1.81; Ni -2.20 -1.71 1.81; Ni 0.40 1.76 -3.22; Ni 0.40 -1.76 -3.22; Si -3.73 0.00 -4.42; Ni -2.11 -3.18 -0.38; Ni -2.11 3.18 -0.38", "doubts": ["Each guest replaces an atom of its own. The two weren't tried in place of a single atom, which may be lower.", "Some of these results are doubtful; see the notes after them."], "notes_on_the_results": {"doubts": ["Alone, O is in effect an interstitial bound to a vacancy, so part of a binding may be to the vacancy."]}, "run_times": ["a reference's energy against its size, by r²SCAN in VASP, 3 runs (4 to 8 atoms): 200 to 847 s each on 32 vCPUs (AMD EPYC).", "a reference's energy against its size, by PBEsol in VASP (8 atoms): 581 s on 32 vCPUs (AMD EPYC).", "a reference's energy against its size, by RPBE in VASP (8 atoms): 678 s on 32 vCPUs (AMD EPYC).", "a relaxation by r²SCAN at the quick settings, in VASP, 18 runs (96 to 97 atoms): 3,004 to 16,402 s each on 32 vCPUs (AMD EPYC, Intel Xeon).", "the strained host, for its stiffness, by r²SCAN in VASP, 6 runs (8 atoms): 1,081 to 1,292 s each on 32 vCPUs (AMD EPYC).", "tests of the perfect cell for a distortion and a moment, by r²SCAN in VASP (96 atoms): 10,578 s on 32 vCPUs (AMD EPYC).", "a single point by r²SCAN at the final settings, and on a denser mesh with its density held, in VASP, 11 runs (96 to 97 atoms): 3,361 to 17,374 s each on 32 vCPUs (AMD EPYC, Intel Xeon).", "a search with the learned potential PET-MAD, 7 runs: 50 to 209 s each on 8 vCPUs (AMD EPYC, Intel Xeon).", "a single point by PBEsol at the final settings, in VASP, 7 runs (96 atoms): 637 to 2,779 s each on 32 vCPUs (AMD EPYC, Intel Xeon).", "a single point by RPBE at the final settings, in VASP, 7 runs (96 atoms): 925 to 3,924 s each on 32 vCPUs (AMD EPYC, Intel Xeon)."]}